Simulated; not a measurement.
{"reaction": "Mo(MeCp)(CO)2(NO) + Si(OH)3(Si(OH)3) → Mo(Si(OH)3)(CO)2(NO) + Si(OH)3(cyclo[C(CH3)CHCHCHCH])", "site": "Si(OH)3(Si(OH)3) stands for an oxygen vacancy, which is an Si–Si bond. The surface is silica.", "what": "Exchange. It breaks Mo–C and Si–Si, and makes Mo–Si and Si–C.", "abbreviations": {"MeCp": "methylcyclopentadienyl, C6H7"}, "about": "In area-selective deposition, unwanted growth often starts at a few sites or flaws of the surface that should stay bare. This is one first reaction at such a site, of a precursor, a fragment of one, an inhibitor, a co-reactant or a by-product. The second reactant is a small molecule that stands for one site of a surface, and its other groups only cap the bonds that would go on into the solid. It's free in the gas, so it lacks the solid's stiffness, crowding and neighbouring sites, and a cap that bends round and binds can set a value or a trend. Each molecule is taken as a monomer, though some dimerise, as many of Al's do. The entropies and rates are those of two free molecules, so they don't give a chance of sticking to a surface. The reaction was listed by rule, so the same pair may react faster in another way, and its molecules may never have been made. A complex may be held by a cap, and needn't be the lowest. Formulas show which atoms were joined at the start, and no multiple bonds.", "method": {"program": "PySCF 2.15.1, in Gaussian basis sets with density fitting. Elements beyond Kr have scalar-relativistic core potentials, and lighter ones no relativity.", "search": "The learned potential OrbMol-v2 searched each molecule's shapes, conformers and spins. It sought the path from random guesses with the bonds half made, and by drawing the free molecules together, and followed each saddle down on both sides. Isomers of one complex are taken to interconvert freely.", "structures": "The lowest few forms of each molecule and the lowest path's saddles were relaxed in ωB97X-D3(BJ), in def2-TZVP with def2-SVP on C and H. So were that path's intermediates, and the reactants' complex and the deepest one where the potential binds them by over 34 kJ/mol, in one whole spin. That functional also gave the harmonic vibrations (by finite differences), the dipoles, the Mayer bond orders and the Hirshfeld charges, whose free atoms are spherical, spin-restricted Hartree–Fock ones.", "energies": "Single points on those structures in def2-TZVPD, with no counterpoise correction. ωB97M-V is the main method, and each molecule has the spin that is lowest in it. Open shells are unrestricted, and so is a singlet saddle, pair's complex or molecule with a partly filled d shell, where ωB97X-D3(BJ) finds that lower. Those states were tested for stability only in that functional, from which the others start. The d⁰ molecules of Cr, Ru and Os were tested too, unless a doubt says otherwise, but are taken as open shells only where all four functionals prefer that by 8 kJ/mol or more, since exact exchange favours it. Other singlet molecules are restricted and untested. r²SCAN has no exact exchange, and usually puts barriers too low. Spin–orbit coupling is left out, but for the levels of free O, OH and halogen atoms, which are from separate first-order PBE0 runs in our DFT code.", "thermal_terms": "Ideal gases at 1 bar, of rigid rotors with unscaled harmonic vibrations, each in one conformer. The entropy of modes under about 100 cm⁻¹ is damped by Grimme's formula. All the methods share these terms."}, "known_errors": ["Against measurements on small molecules, ωB97M-V missed three of our five marks. Its reaction enthalpies are off by 7 kJ/mol on average (8%) in 27 cases with no transition metal, which passed, and by 20 (24%) in 14 with one, which missed. Its 16 rates of abstraction are off threefold on average, which passed. Its 12 other rates are off twentyfold, and their changes between like cases by 106%, which missed. The worst are its only two of transition metals: Ti(NMe2)4 with NH3 is ten million times too slow, for no known reason, and Fe(CO)4 with H2, which changes spin, 20,000 times too fast. Its 20 activation energies are off by 7 kJ/mol (42%), which missed. In that order CCSD(T), which lacks that Ti case, is off by 6%, 16%, elevenfold, eightfold and 21%. Four more cases have no calculated rate. Nearly all the rates are of silanes and germanes, and none is of Mo, W, Ru, Rh or Ir, nor of an exchange between centres, a silylation, an addition to an oxo or a transfer of O.", "In 47 random cases with a rate, most of them small, a separate search from other random starts gave one over ten times higher in 1 (2%), by 300,000 times, and over ten times lower in 2.", "DFT refines only the potential's lowest saddle for a stage, unless that fails. ", "No site's model was checked against a measurement on a surface. So a small difference between two sites may be chance."], "molecules": {"Mo(MeCp)(CO)2(NO)": {"spin": "singlet", "reacting_bonds": ["Mo–C 2.33 Å, order 0.40; summed over that group's 5 donor atoms, 1.75"], "charges_e": ["Mo +0.35"], "dipole_D": 3.97, "symmetry_number": 1}, "Si(OH)3(Si(OH)3)": {"spin": "singlet", "reacting_bonds": ["Si–Si 2.32 Å, order 0.88"], "charges_e": ["Si +0.42"], "dipole_D": 0.12, "symmetry_number": 2}, "Mo(Si(OH)3)(CO)2(NO)": {"spin": "singlet", "reacting_bonds": ["Mo–Si 2.34 Å, order 1.11"], "charges_e": ["Mo +0.34"], "dipole_D": 3.43, "symmetry_number": 1}, "Si(OH)3(cyclo[C(CH3)CHCHCHCH])": {"spin": "singlet", "reacting_bonds": ["Si–C 1.89 Å, order 0.89"], "charges_e": ["Si +0.51"], "dipole_D": 0.8, "symmetry_number": 1}}, "reaction_enthalpy_at_298_K_kJ_mol": {"ωB97M-V": 223.0, "PW6B95-D3(BJ)": 228.9, "PBE0-D3(BJ)": 229.5, "r²SCAN-D4": 225.4, "range": "6.5 kJ/mol, 3% of their mean size", "signs": "agree"}, "of_which_zero_point_kJ_mol": -1.5, "reaction_entropy_at_298_K_J_mol_K": 1.2, "ωB97M-V_reaction_free_energy_at_1_bar_kJ_mol": {"100 °C": 222.2, "200 °C": 221.6, "300 °C": 220.8, "400 °C": 219.9}, "paths": [{"whole_spin": "singlet", "tries": 310, "path": "The lowest found, which DFT didn't confirm whole, so it has no rate. A lower one may exist.", "stages": [{"no_saddle_in_DFT": "The potential has one between the reactants' complex and an intermediate. Its run crashed, or ran out of time or memory."}, {"imaginary_mode_cm-1": "126i", "enthalpy_over_the_free_reactants_at_298_K_kJ_mol": {"signs": "agree"}, "of_which_zero_point_kJ_mol": 8.4, "entropy_at_298_K_J_mol_K": -254.9, "parting": ["Mo–C 2.31 Å, order 0.41; summed over that group's 5 donor atoms, 1.78", "Si–Si 3.50 Å, order 0.00"], "forming": ["Mo–Si 2.52 Å, order 0.81", "Si–C 2.09 Å, order 0.64"], "other_bonds_between_the_two": ["Mo–Si 2.91 Å, order 0.28"], "charge_on_the_first_reactants_atoms_e": 0.12, "spin_on_them": -0.01, "structure_Å": "Mo 0.00 0.00 0.00; C -1.34 3.61 0.78; H -1.77 3.64 1.79; H -2.10 3.91 0.06; H -0.49 4.31 0.73; C -0.76 2.20 0.45; C 0.38 1.87 1.36; H 0.29 1.81 2.45; C 1.55 1.81 0.62; H 2.54 1.58 1.01; C 1.22 1.91 -0.78; H 1.93 1.85 -1.60; C -0.16 2.12 -0.90; H -0.71 2.33 -1.82; C -1.37 -1.22 -0.71; O -2.08 -1.99 -1.17; C 0.79 -0.93 -1.56; O 1.27 -1.46 -2.45; N 1.72 -0.96 0.75; O 2.09 -2.09 0.69; O 0.00 -0.79 3.28; H -0.17 -1.27 4.11; Si -0.65 -1.50 1.92; O -0.21 -3.08 1.78; H 0.63 -3.22 1.32; O -2.28 -1.76 2.30; H -2.47 -2.71 2.30; Si -2.57 1.17 0.71; O -2.63 1.60 2.31; H -3.21 1.05 2.83; O -3.31 2.10 -0.43; H -4.11 1.67 -0.74; O -3.49 -0.17 0.59; H -3.23 -0.89 1.20"}], "lowest_complexes_found": [{"what": "the reactants' complex", "enthalpy_over_the_free_reactants_at_298_K_kJ_mol": {"ωB97M-V": -39.4, "PW6B95-D3(BJ)": -35.0, "PBE0-D3(BJ)": -34.8, "r²SCAN-D4": -34.4, "range": "5.0 kJ/mol, 14% of their mean size", "signs": "agree"}, "entropy_at_298_K_J_mol_K": -200.5, "parting": ["Mo–C 2.32 Å, order 0.43; summed over that group's 5 donor atoms, 1.84", "Si–Si 2.33 Å, order 0.87"], "forming": ["Mo–Si 4.50 Å, order 0.00", "Si–C 5.04 Å, order 0.00"], "charge_on_the_first_reactants_atoms_e": 0.08}, {"what": "an intermediate that of the reacting bonds has only the old Mo–C and the new Mo–Si", "enthalpy_over_the_free_reactants_at_298_K_kJ_mol": {"ωB97M-V": 86.5, "PW6B95-D3(BJ)": 99.0, "PBE0-D3(BJ)": 107.8, "r²SCAN-D4": 113.0, "range": "26.5 kJ/mol, 26% of their mean size", "signs": "agree"}, "entropy_at_298_K_J_mol_K": -243.8, "parting": ["Mo–C 2.35 Å, order 0.47; summed over that group's 5 donor atoms, 2.33", "Si–Si 3.06 Å, order 0.08"], "forming": ["Mo–Si 2.64 Å, order 0.72", "Si–C 3.30 Å, order 0.03"], "other_bonds_between_the_two": ["Mo–Si 2.54 Å, order 0.77"], "charge_on_the_first_reactants_atoms_e": 0.23, "spin_on_them": -0.01}]}], "doubts": ["Some of these results are doubtful; see the notes after them."], "notes_on_the_results": {"doubts": ["In the product the new group has bent back and binds the metal again (Mo–O 2.33 Å, order 0.27), which lowers its enthalpy and entropy. A surface may not allow that, unless it's by a neighbouring group of the site itself.", "A complex mixes spins (⟨S²⟩ is 0.12 in ωB97M-V, for 0), so one determinant describes it poorly, and nothing was projected out.", "DFT didn't confirm the potential's lowest saddle for a stage of the singlet path, so the one given is from its next, which was up to 39 kJ/mol higher."]}, "run_times": ["search over shapes, conformers and spins, with the learned potential OrbMol-v2, 4 runs (14 to 20 atoms): 56 to 176 s each on 4 vCPUs (AMD EPYC).", "ωB97X-D3(BJ) relaxations and vibrations, and single points in four functionals, in PySCF, 2 runs (14 to 20 atoms): 6,483 to 8,573 s each on 16 vCPUs (AMD EPYC).", "ωB97X-D3(BJ) relaxations and vibrations, and single points in four functionals, in PySCF, 2 runs (14 to 20 atoms): 511 to 1,618 s each on 8 vCPUs (AMD EPYC).", "search for a reaction's path, with the learned potential OrbMol-v2 (34 atoms): 7,831 s on 16 vCPUs (AMD EPYC).", "a saddle search in PySCF, with no result as it passed its time limit, 2 runs: 60,004 s each on 32 vCPUs (AMD EPYC).", "a saddle search in PySCF, with no result as it passed its time limit: 60,004 s on 60 vCPUs (AMD EPYC).", "ωB97X-D3(BJ) saddle search and vibrations, and single points in four functionals, in PySCF (34 atoms): 54,821 s on 60 vCPUs (Intel Xeon).", "ωB97X-D3(BJ) relaxation of a complex, its vibrations, and single points in four functionals, in PySCF, 2 runs (34 atoms): 21,819 to 46,905 s each on 32 vCPUs (AMD EPYC).", "search for forms with a further donor on the metal, with the learned potential OrbMol-v2 (14 atoms): 36 s on 8 vCPUs (Intel Xeon).", "search for forms with the ligands in other places, with the learned potential OrbMol-v2 (14 atoms): 22 s on 4 vCPUs (AMD EPYC)."]}